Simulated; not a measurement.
{"property": "how strain changes a point defect's energies", "host": "polar Hf0.5Zr0.5O2 with its cations ordered", "formula": "HfZrO4", "defect": "an interstitial O", "symbol": "O_i", "method": "Plane-wave PAW DFT, in a supercell of 144 sites with one k-point away from Γ, Gaussian smearing of 0.01 eV and no symmetry, at 0 K and without vibrations, dispersion or spin–orbit coupling. Each charge starts from its own lowest site, structure and spin, which a search of many sites, rebonded shapes and random moves had found in r²SCAN and HSE06, without strain and with an older build. HSE06 relaxed the atoms to 0.005 eV/Å without strain, and to 0.01 at each strain of the series. DD-r²SCAN and r²SCAN each moved the atoms again, without strain. Each method has its own lattice and elastic constants, and its cutoff's middle is 510 eV in HSE06, 570 eV in DD-r²SCAN and 570 eV in r²SCAN. DD-r²SCAN is a dielectric-dependent global hybrid on r²SCAN, whose 20.5% of exact exchange is the inverse of r²SCAN's optical permittivity. Each relaxed cell was searched for lower electronic states. A strained one starts from the unstrained structure and magnetic order, so another form may come lower under strain. Dipoles come from the stress less the perfect supercell's, averaged over the defect's own symmetry. Charged formation energies have Kumagai and Oba's correction, with r²SCAN's static permittivity and its slope in the strain. Their dipoles take the band edge's own slope, in place of the program's estimated offset.", "known_error": "Against measurements, and as a share of their mean size, HSE06 missed the volumes of 12 dopants in Si, Ge, GaAs and diamond by 20% on average, the pressure shifts of 16 levels in Si, Ge, GaAs and InP by 19%, and the traceless dipoles of 6 defects in Si and diamond by 26%, with every clear sign right. Most of those levels' shifts are largely the band's own. No other host was checked, and so no oxide or nitride.", "definitions": "Strain and stress are positive in tension. The conventional cell's a lies along x and its b in the plane of x and y, and tensors are listed as xx, yy, zz, yz, xz and xy. The elastic dipole is minus the formation energy's slope in the strain, with the atoms' chemical potentials fixed. The relaxation volume is that energy's slope in the pressure, where 1 Å³ is 6.24 meV/GPa. It's the crystal's change of volume at a fixed number of sites. An atom's listed neighbours are only its nearest, and may leave out bonds that are over about a tenth longer. A charged defect's values depend on where its electrons go, and have the Fermi level tied to the valence band's top unless they name the conduction band. Where a strain splits either edge, dipoles and slopes take its mean, while the series takes the highest valence state and the lowest conduction one. Under biaxial strain the crystal is a film on the named plane with a free face, and under uniaxial stress a bar along the named direction with free sides, both by linear elasticity. The values hold only for the printed form and its copies under the host's symmetry. Any form on an unlike site or along an unlike bond wasn't strained, though it can lie close in energy and have slopes of the other sign.", "notes": ["By the search it can also take the charge +2, at which it wasn't strained."], "host_crystal": {"space_group": "Pc", "a_b_c_Å": {"HSE06": [5.256, 5.046, 5.072], "DD-r²SCAN": [5.242, 5.034, 5.059], "r²SCAN": [5.265, 5.051, 5.078]}, "β_in_HSE06_degrees": 90.2, "volume_per_atom_Å3": {"HSE06": 11.21, "DD-r²SCAN": 11.13, "r²SCAN": 11.25}, "bulk_modulus_GPa": {"HSE06": 215, "DD-r²SCAN": 227, "r²SCAN": 214}, "elastic_constants_in_HSE06_GPa": {"C11": 370, "C12": 141, "C13": 105, "C22": 415, "C23": 132, "C25": 3, "C33": 406, "C35": 3, "C44": 95, "C46": -2, "C55": 88, "C66": 130}, "band_gap_eV": {"HSE06": 5.63, "DD-r²SCAN": 6.36, "r²SCAN": 4.47}, "gap_under_pressure_meV_per_GPa": {"HSE06": 10.9, "DD-r²SCAN": 13.5, "r²SCAN": 13.0}, "dipole_to_add_per_unit_charge_for_the_conduction_band_in_HSE06_eV": [-0.3, 3.6, 4.3, 0.0, 0.6, 0.0]}, "states": [{"charge": 0, "net_spin_μB": 0, "structure_in_HSE06": {"point_group_within_0.1_Å": "1", "in_words": "One O has 1 O at 1.42 Å, 1 Hf at 2.09 Å and 1 Zr at 2.16 Å, and lies 0.72 Å from a site of O, which in the perfect crystal has 3 neighbours at a mean 2.10 Å. One O has 1 O at 1.42 Å and 2 Zr at 2.08 to 2.13 Å, and lies 0.74 Å from a site of O, which in the perfect crystal has 3 neighbours at a mean 2.10 Å.", "nearest_atoms_Å": ["O -0.05 0.23 -0.67", "O 0.05 -0.23 0.67", "Zr -0.87 1.63 0.76", "Hf -0.51 -1.26 -2.06", "Zr 1.94 -1.22 0.74"]}, "Bader_charges_and_volumes_in_HSE06": "O -0.72 e and 9.3 Å³; O -0.72 e and 9.5 Å³; the perfect host's Hf +2.78 e and 9.7 Å³; the perfect host's O -1.38 e and 11.9 Å³; the perfect host's Zr +2.74 e and 9.8 Å³", "elastic_dipole_eV": {"HSE06": [5.9, 6.2, 14.1, 4.0, 2.3, -3.4], "DD-r²SCAN": [5.7, 5.8, 14.0, 4.2, 2.4, -3.4], "r²SCAN": [5.6, 5.8, 13.7, 4.1, 2.3, -3.3]}, "relaxation_volume_Å3": {"HSE06": 6.5, "DD-r²SCAN": 6.1, "r²SCAN": 6.3}, "slopes_of_the_formation_energy": {"meV_per_%_of_biaxial_strain": {"(0 0 1)": {"HSE06": -39, "DD-r²SCAN": -31, "r²SCAN": -32}}, "meV_per_%_of_strain_under_uniaxial_stress": {"[1 0 0]": {"HSE06": -19, "DD-r²SCAN": -16, "r²SCAN": -16}}}}, {"charge": -2, "net_spin_μB": 0, "structure_in_HSE06": {"point_group_within_0.1_Å": "1", "in_words": "One O has 2 Hf at 2.06 to 2.19 Å, 1 Zr at 2.10 Å, 3 O at 2.29 to 2.43 Å and 1 Zr at 2.60 Å, and lies 0.95 Å from a site of O, which in the perfect crystal has 3 neighbours at a mean 2.10 Å. One O lies between the sites, with 2 Zr at 2.07 to 2.08 Å, 1 Hf at 2.09 Å and 4 O at 2.29 to 2.42 Å. The host's other largest moves are O by 0.40 Å and O by 0.36 Å.", "nearest_atoms_Å": ["O 0.30 -0.53 -0.97", "O -0.30 0.53 0.97", "Hf -0.45 0.99 -2.14", "Hf -0.47 1.02 3.00", "Zr 1.69 0.99 0.61", "Zr -0.78 -1.46 0.58", "Hf 1.99 -1.54 -1.93", "O 1.26 0.02 -3.05", "O -1.37 -0.80 2.63", "O 0.64 2.59 1.82", "O 0.87 -2.88 -0.79", "O 1.43 0.14 2.62"]}, "Bader_charges_and_volumes_in_HSE06": "O -1.34 e and 10.8 Å³; O -1.31 e and 10.0 Å³", "elastic_dipole_eV": {"HSE06": [1.9, 9.0, 18.1, -3.2, 1.5, 0.1], "DD-r²SCAN": [1.4, 8.9, 18.7, -3.5, 1.7, 0.1], "r²SCAN": [1.3, 8.4, 18.3, -3.3, 1.6, 0.0]}, "relaxation_volume_Å3": {"HSE06": 7.0, "DD-r²SCAN": 6.8, "r²SCAN": 6.9}, "relaxation_volume_with_the_Fermi_level_at_the_conduction_band_Å3": {"HSE06": 3.5, "DD-r²SCAN": 2.5, "r²SCAN": 2.7}, "slopes_of_the_formation_energy": {"meV_per_%_of_biaxial_strain": {"(0 0 1)": {"HSE06": -3, "DD-r²SCAN": 10, "r²SCAN": 14}}, "meV_per_%_of_strain_under_uniaxial_stress": {"[1 0 0]": {"HSE06": 37, "DD-r²SCAN": 45, "r²SCAN": 44}}}}], "levels": [{"transition": "(0/-2)", "above_the_valence_band_eV": {"HSE06": 2.33, "DD-r²SCAN": 2.62, "r²SCAN": 1.47}, "growth_of_its_distance_from_the_valence_band_meV_per_GPa": {"HSE06": 1, "DD-r²SCAN": 2, "r²SCAN": 2}, "growth_of_its_distance_from_the_conduction_band_meV_per_GPa": {"HSE06": 9, "DD-r²SCAN": 11, "r²SCAN": 11}}], "agreement_of_the_methods": "Each of the defect's volumes and slopes has 3 methods. Of the 8 that aren't close to zero, they differ on the sign of 1 (the biaxial slope for the charge -2 on (0 0 1)), and their range is a median 17% of the largest size. They agree on the order of the charges' volumes.", "series_in_HSE06": {"hydrostatic_pressure": {"volume_change_%": [-1.5, 0.0, 1.5], "pressure_GPa": [3.38, 0.0, -3.06], "band_gap_eV": [5.668, 5.627, 5.598], "charge_0": {"change_in_formation_energy_meV": [130, 0, -131], "mean_distance_from_O_to_its_1_nearest_O_Å": [1.414, 1.416, 1.418]}, "charge_-2": {"change_in_formation_energy_meV": [137, 0, -139], "mean_distance_from_O_to_its_2_nearest_Hf_Å": [2.118, 2.125, 2.136], "mean_distance_from_O_to_its_2_nearest_Zr_Å": [2.073, 2.078, 2.082]}, "(0/-2)_above_the_valence_band_eV": [2.337, 2.334, 2.33]}, "biaxial_strain_on_(0 0 1)": {"strain_%": [-2.0, -1.0, 0.0, 1.0, 2.0], "stress_GPa": [-10.21, -4.89, 0.0, 4.36, 8.01], "volume_change_per_unit_strain": 1.42, "band_gap_eV": [5.648, 5.638, 5.627, 5.625, 5.643], "rise_of_the_valence_top_beyond_its_mean_slope_meV": [0, -1, 0, -4, -19], "charge_0": {"change_in_formation_energy_meV": [70, 37, 0, -38, -73], "mean_distance_from_O_to_its_1_nearest_O_Å": [1.413, 1.415, 1.416, 1.418, 1.421]}, "charge_-2": {"change_in_formation_energy_meV": [-78, -17, 0, -21, -74], "mean_distance_from_O_to_its_2_nearest_Hf_Å": [2.098, 2.11, 2.125, 2.146, 2.168], "mean_distance_from_O_to_its_2_nearest_Zr_Å": [2.05, 2.063, 2.078, 2.095, 2.117]}, "(0/-2)_above_the_valence_band_eV": [2.26, 2.306, 2.334, 2.342, 2.333]}, "uniaxial_stress_along_[1 0 0]": {"strain_%": [-1.0, 0.0, 1.0], "stress_GPa": [-3.24, 0.0, 2.98], "volume_change_per_unit_strain": 0.55, "band_gap_eV": [5.607, 5.627, 5.648], "charge_0": {"change_in_formation_energy_meV": [19, 0, -18], "mean_distance_from_O_to_its_1_nearest_O_Å": [1.416, 1.416, 1.417]}, "charge_-2": {"change_in_formation_energy_meV": [-46, 0, 25], "mean_distance_from_O_to_its_2_nearest_Hf_Å": [2.112, 2.125, 2.145], "mean_distance_from_O_to_its_2_nearest_Zr_Å": [2.071, 2.078, 2.087]}, "(0/-2)_above_the_valence_band_eV": [2.302, 2.334, 2.355]}}, "run_times": ["HSE06 relaxation and search for lower states of the perfect supercell, in the DFT code (144 atoms): 38 s on one H100.", "HSE06 relaxation and search for lower states, in the DFT code, 2 runs (145 atoms): 38 to 42 s each on one H200.", "HSE06 relaxations and searches for lower states under strain of the perfect supercell, in the DFT code, 2 runs (144 atoms): 71 to 140 s each on one H200.", "HSE06 relaxations and searches for lower states under strain of the perfect supercell, in the DFT code (144 atoms): 72 s on one H100.", "HSE06 relaxations and searches for lower states under strain, in the DFT code, 2 runs (145 atoms): 251 to 282 s each on one H200.", "DD-r²SCAN relaxation and search for lower states of the perfect supercell, in the DFT code (144 atoms): 51 s on one H100.", "DD-r²SCAN relaxation and search for lower states, in the DFT code, 2 runs (145 atoms): 50 to 60 s each on one H200.", "r²SCAN relaxation and search for lower states of the perfect supercell, in the DFT code (144 atoms): 185 s on 8 vCPUs (AMD EPYC).", "r²SCAN relaxation and search for lower states, in the DFT code, 2 runs (145 atoms): 276 to 304 s each on 8 vCPUs (AMD EPYC)."]}